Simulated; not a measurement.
{"material": "I4₁/amd ZrSiO₄(100) on I-42d ZnSnAs₂(101)", "family": "junctions of semiconductors and insulators", "design": {"substrate": "ZnSnAs2", "film": "ZrSiO4", "fit": 1}, "method": "One abrupt interface between two stoichiometric slabs in vacuum, at 0 K, with the film strained to the substrate. Indices are on the axes of each space group's standard setting. Each crystal was relaxed beforehand in r²SCAN+rVV10 in VASP. The learned potential PET-MAD ranked its faces and endings, and with D3 chose the arrangement, and but for magnetic metals and some other magnets set the film's thinning and inner displacements and each slab's far face, which DFT holds as they are. r²SCAN+rVV10 in our DFT code (PAW, 480 eV, dipole correction) relaxed up to 6 Å on each side of the interface, and the same atoms of each slab alone, for up to three pairs of endings. The values are those of the pair with the highest work of separation less the cost of its two cuts, which is the potential's less what the bare slabs gain in DFT. Band edges are those of the unstrained bulk crystals in HSE06, plus any spin–orbit shift from r²SCAN in VASP, lined up by the atoms' potentials in each slab's middle, and followed to the interface along any field there.", "check_against_measurements": {"summary": "The valence offsets were compared with published measurements on 103 pairs, whatever face was measured, and the conduction offsets on 40, many of them derived from measured gaps. They were 0.91 and 0.93 eV off (root mean square). Half of the valence offsets were within 0.38 eV, but 19 missed by over 1 eV, and the worst by 3.9 eV. Sorted afterwards, those with a face that is said to be made neutral by a partly filled plane, or with a warning of a field, did no better than predicting no change, and those with a gap of over 6 eV were about 1.2 eV off. The work and the dipole are unchecked. About a fifth of the library was added after this comparison: most of its magnets, ordered alloys and semimetals, every crystal of over 24 atoms, and those with Pr, Nd or a noble gas.", "properties": {"valence offset": {"bar": "missed, with a mean error in a change of 0.92 eV, against a bar of 0.35 and 1.76 for predicting no change", "least_change_taken_as_resolved": "0.95 eV"}, "conduction offset": {"bar": "missed, with a mean error in a change of 0.70 eV, against a bar of 0.35 and 1.42 for predicting no change", "least_change_taken_as_resolved": "0.95 eV"}}}, "known_limit": "Our DFT code often warns that a k-mesh, which is shifted off Γ, lacks the crystal's symmetry. For 107 bulk crystals with that warning, the HSE06 gaps were within 0.1 eV of VASP's. Its effect on the slabs is untested.", "warnings": ["Nothing tests how far the two crystals would react in time, or whether this interface could be grown. Other faces, endings or oxygen contents can give very different values."], "caution": "Some of these results are doubtful; see the notes after them.", "substrate": {"formula": "ZnSnAs2", "space_group": "I-42d", "lattice_lengths_A": [5.851, 5.851, 11.709], "face": "(101)", "cells_in_the_ending": 2, "outer_planes_before_relaxing": "Zn, As at 0.7 Å, Zn at 1.3 Å, As₂ at 1.8 Å", "on_the_relaxed_bare_face": "each element's outermost atom lies at a depth of 0.0 Å for As, 0.6 Å for Zn and 2.1 Å for Sn", "hse06_gap_eV": 0.64, "r2scan_rvv10_gap_without_spin_orbit_coupling_eV": 0.35, "spin_orbit_coupling_included": true, "bare_ionisation_energy_eV": 5.03, "bare_electron_affinity_eV": 4.39}, "film": {"formula": "ZrSiO4", "space_group": "I4_1/amd", "lattice_lengths_A": [6.605, 6.605, 5.99], "face": "(100)", "cells_in_the_ending": 1, "outer_planes_before_relaxing": "O₂, Zr₂Si₂O₄ at 1.2 Å, O₂ at 2.4 Å", "on_the_relaxed_bare_face": "each element's outermost atom lies at a depth of 0.0 Å for O, 1.1 Å for Si and 1.2 Å for Zr", "note": "The lattice lengths are the unstrained crystal's, and the bare levels the strained film's.", "hse06_gap_eV": 6.49, "r2scan_rvv10_gap_without_spin_orbit_coupling_eV": 5.27, "spin_orbit_coupling_included": true, "bare_ionisation_energy_eV": 9.11, "bare_electron_affinity_eV": 2.62}, "fit": "2 cells of ZrSiO₄(100) on 2 of ZnSnAs₂(101), with [001] along [010], in 76.6 Å² and 224 atoms; the film is strained by −0.9% and −2.3% in the plane and +1.2% along its normal", "values": {"valence_offset_eV": -4.23, "conduction_offset_eV": 1.61, "work_of_separation_J_per_m2": 0.54, "shortest_distance_across_A": 2.07, "interface_dipole_eV": -0.16, "alignment": "straddling (type I), with the lower conduction edge in ZnSnAs₂ and the higher valence edge in ZnSnAs₂"}, "standard_errors": {}, "definitions": {"valence_offset_eV": "The film's valence edge less the substrate's.", "conduction_offset_eV": "The film's conduction edge less the substrate's.", "work_of_separation_J_per_m2": "The energy to part the interface into two relaxed slabs, with the film still strained.", "shortest_distance_across_A": "The shortest distance between an atom of the substrate and one of the film.", "interface_dipole_eV": "How far joining raises the film's levels against the substrate's, from where a common vacuum level puts them."}, "search": ["the learned potential PET-MAD, with D3's dispersion, relaxed 32 placings, and has a work of separation of 0.57 J/m² for this one", "ZnSnAs₂(101) is made neutral by a partly filled outer plane, and ends, before relaxing and in 2 cells of its face, in Zn, As at 0.7 Å, Zn at 1.3 Å, As₂ at 1.8 Å", "ZrSiO₄ ends, before relaxing and in one cell of its face, in O₂, Zr₂Si₂O₄ at 1.2 Å, O₂ at 2.4 Å"], "other_endings": [], "bonding": "shortest distance across 2.07 Å (O–Zn, the film's atom first); contacts within 1.17 times their covalent radii and 0.7 Å of both atoms' shortest: O–Zn 1.3 per nm² at 2.07 Å, Zr–As 1.3 per nm² at 2.89 Å", "structure": {"cell_A": [[5.851, 0.0, 0.0], [0.0, 13.089, 0.0], [0.0, 0.0, 60.48]], "symbols": "Zn As Zn As As Sn Sn As As Sn Sn As As Zn Zn As As Zn Zn As As Sn Sn As As Sn Sn As As Zn Zn As As Zn Zn As As Sn Sn As As Sn Sn As As Zn Zn As As Zn Zn As As Sn Sn As As Sn Sn As As Zn Zn As As Zn Zn As As Sn Sn As As Sn Sn As As Zn As Zn O O Zr Zr Si Si O O O O O O O O Zr Zr Si Si O O O O O O O O Zr Zr Si Si O O O O O O O O Zr Zr Si Si O O O O O O O O Zr Zr Si Si O O O O O O O O Zr Zr Si Si O O O O O O O O Zr Zr Si Si O O O O O O O O Zr Zr Si Si O O O O O O O O Zr Zr Si Si O O O O O O O O Zr Zr Si Si O O O O O O O O Zr Zr Si Si O O O O O O O O Zr Zr Si Si O O O O O O", "substrate_atoms": 80, "positions_from_the_learned_potential_A": [[0.04, 0.65, 7.42], [1.7, 2.16, 6.87], [0.47, 3.81, 8.14], [4.28, 12.25, 8.23], [1.62, 5.97, 8.15], [2.92, 1.29, 9.01], [0.33, 7.77, 9.46], [1.69, 9.93, 9.46], [4.54, 3.26, 9.71], [5.84, 11.76, 10.3], [2.95, 5.23, 10.3], [1.46, 0.71, 11.12], [4.32, 7.31, 11.16], [0.03, 2.61, 11.65], [2.84, 9.26, 11.58], [4.24, 11.14, 12.29], [1.33, 4.6, 12.28], [2.93, 0.01, 12.94], [0.0, 6.55, 12.94], [4.39, 1.91, 13.47], [1.46, 8.46, 13.47], [2.93, 3.94, 14.25], [0.0, 10.48, 14.25], [1.6, 12.44, 14.9], [4.53, 5.9, 14.9], [0.0, 1.32, 15.56], [2.93, 7.86, 15.56], [1.46, 3.34, 16.33], [4.39, 9.89, 16.33], [0.0, 5.24, 16.86], [2.93, 11.79, 16.86], [4.25, 0.66, 17.52], [1.32, 7.21, 17.52], [2.93, 2.63, 18.17], [0.0, 9.17, 18.17], [4.39, 4.53, 18.7], [1.46, 11.07, 18.7], [2.93, 6.55, 19.48], [0.0, 0.01, 19.48], [1.6, 1.97, 20.13], [4.53, 8.51, 20.13], [0.0, 3.93, 20.79], [2.93, 10.48, 20.79], [1.46, 5.96, 21.57], [4.39, 12.5, 21.57], [0.0, 7.86, 22.1], [2.93, 1.31, 22.1], [4.25, 3.28, 22.75], [1.32, 9.82, 22.75], [2.93, 5.24, 23.41], [0.0, 11.79, 23.41], [4.39, 7.14, 23.94], [1.46, 0.6, 23.94], [2.93, 9.17, 24.71], [0.0, 2.62, 24.71], [1.6, 4.58, 25.37], [4.53, 11.13, 25.37], [0.0, 6.55, 26.02], [2.93, 0.0, 26.02], [1.46, 8.57, 26.8], [4.39, 2.03, 26.8], [0.0, 10.47, 27.33], [2.93, 3.93, 27.33], [4.27, 5.87, 28.0], [1.31, 12.45, 27.95], [2.91, 7.81, 28.66], [5.78, 1.25, 28.72], [4.33, 9.74, 29.04], [1.4, 3.21, 29.14], [2.93, 11.8, 29.91], [0.02, 5.29, 30.03], [1.67, 7.19, 30.67], [4.62, 0.54, 30.81], [0.02, 9.2, 31.08], [3.24, 2.71, 30.89], [1.15, 11.42, 31.73], [4.55, 4.55, 32.16], [3.15, 6.59, 32.6], [4.46, 8.63, 33.1], [2.58, 10.18, 33.17], [4.45, 12.13, 53.61], [5.45, 2.31, 53.61], [1.25, 2.31, 52.36], [2.8, 12.13, 52.36], [5.63, 12.13, 52.54], [4.27, 2.31, 52.54], [0.91, 0.22, 52.55], [3.14, 1.13, 52.55], [0.91, 10.94, 52.55], [3.15, 10.04, 52.55], [5.21, 2.31, 51.18], [4.69, 12.13, 51.18], [1.69, 2.31, 50.31], [2.36, 12.13, 50.31], [4.24, 12.13, 49.09], [5.66, 2.31, 49.09], [2.74, 2.31, 49.08], [1.31, 12.13, 49.08], [3.8, 10.07, 49.08], [0.26, 10.91, 49.08], [3.8, 1.1, 49.08], [0.26, 0.25, 49.08], [2.35, 12.13, 47.85], [1.7, 2.31, 47.85], [4.63, 12.13, 46.98], [5.27, 2.31, 46.98], [1.3, 2.31, 45.74], [2.75, 12.13, 45.74], [5.67, 12.13, 45.74], [4.24, 2.31, 45.74], [0.88, 0.25, 45.74], [3.17, 1.1, 45.74], [0.88, 10.92, 45.74], [3.17, 10.06, 45.74], [5.27, 2.31, 44.51], [4.63, 12.13, 44.51], [1.7, 2.31, 43.63], [2.35, 12.13, 43.63], [4.23, 12.13, 42.4], [5.68, 2.31, 42.4], [2.74, 2.31, 42.4], [1.31, 12.13, 42.4], [3.81, 10.07, 42.4], [0.24, 10.92, 42.4], [3.81, 1.1, 42.4], [0.25, 0.25, 42.4], [2.35, 12.13, 41.17], [1.7, 2.31, 41.17], [4.63, 12.13, 40.29], [5.27, 2.31, 40.29], [1.33, 2.31, 39.08], [2.74, 12.13, 39.08], [5.68, 12.14, 39.09], [4.25, 2.31, 39.05], [0.88, 0.26, 39.08], [3.19, 1.1, 39.05], [0.88, 10.92, 39.06], [3.18, 10.07, 39.05], [5.3, 2.31, 37.81], [4.65, 12.17, 37.84], [1.78, 2.31, 36.93], [2.31, 12.19, 36.95], [4.25, 12.13, 35.84], [5.77, 2.32, 35.76], [2.73, 2.32, 35.59], [1.38, 12.11, 35.61], [3.84, 10.06, 35.91], [0.24, 10.94, 35.6], [3.86, 1.12, 35.55], [0.28, 0.22, 35.54], [2.58, 11.96, 34.53], [1.72, 8.95, 34.58], [4.45, 5.58, 53.61], [5.45, 8.86, 53.61], [1.25, 8.85, 52.36], [2.8, 5.58, 52.36], [5.63, 5.58, 52.54], [4.27, 8.85, 52.54], [0.91, 6.77, 52.55], [3.14, 7.67, 52.55], [0.91, 4.4, 52.55], [3.15, 3.49, 52.55], [5.21, 8.85, 51.18], [4.69, 5.58, 51.18], [1.69, 8.85, 50.31], [2.36, 5.58, 50.31], [4.24, 5.58, 49.09], [5.66, 8.86, 49.09], [2.74, 8.86, 49.08], [1.31, 5.58, 49.08], [3.8, 3.53, 49.08], [0.26, 4.37, 49.08], [3.8, 7.64, 49.08], [0.26, 6.8, 49.08], [2.35, 5.58, 47.85], [1.7, 8.86, 47.85], [4.63, 5.59, 46.98], [5.27, 8.86, 46.98], [1.3, 8.86, 45.74], [2.75, 5.58, 45.74], [5.67, 5.58, 45.74], [4.24, 8.86, 45.74], [0.88, 6.79, 45.74], [3.17, 7.65, 45.74], [0.88, 4.38, 45.74], [3.17, 3.52, 45.74], [5.27, 8.86, 44.51], [4.63, 5.58, 44.51], [1.7, 8.86, 43.63], [2.35, 5.58, 43.63], [4.23, 5.58, 42.4], [5.68, 8.86, 42.4], [2.74, 8.86, 42.4], [1.31, 5.58, 42.4], [3.81, 3.52, 42.4], [0.24, 4.38, 42.4], [3.81, 7.65, 42.4], [0.25, 6.79, 42.4], [2.35, 5.58, 41.17], [1.7, 8.86, 41.17], [4.63, 5.59, 40.29], [5.27, 8.86, 40.29], [1.29, 8.85, 39.1], [2.74, 5.58, 39.07], [5.67, 5.57, 39.07], [4.23, 8.85, 39.07], [0.88, 6.78, 39.05], [3.18, 7.64, 39.06], [0.88, 4.36, 39.06], [3.2, 3.53, 39.04], [5.28, 8.85, 37.85], [4.64, 5.55, 37.82], [1.68, 8.84, 37.02], [2.33, 5.54, 36.9], [4.24, 5.59, 35.8], [5.69, 8.86, 35.75], [2.75, 8.86, 35.82], [1.37, 5.61, 35.58], [3.85, 3.51, 35.58], [0.26, 4.41, 35.57], [3.81, 7.64, 35.88], [0.25, 6.79, 35.59], [2.51, 5.72, 34.43], [1.57, 2.33, 34.49]], "relaxed_positions_A": [[0.04, 0.65, 7.42], [1.7, 2.16, 6.87], [0.47, 3.81, 8.14], [4.28, 12.25, 8.23], [1.62, 5.97, 8.15], [2.92, 1.29, 9.01], [0.33, 7.77, 9.46], [1.69, 9.93, 9.46], [4.54, 3.26, 9.71], [5.84, 11.76, 10.3], [2.95, 5.23, 10.3], [1.46, 0.71, 11.12], [4.32, 7.31, 11.16], [0.03, 2.61, 11.65], [2.84, 9.26, 11.58], [4.24, 11.14, 12.29], [1.33, 4.6, 12.28], [2.93, 0.01, 12.94], [0.0, 6.55, 12.94], [4.39, 1.91, 13.47], [1.46, 8.46, 13.47], [2.93, 3.94, 14.25], [0.0, 10.48, 14.25], [1.6, 12.44, 14.9], [4.53, 5.9, 14.9], [0.0, 1.32, 15.56], [2.93, 7.86, 15.56], [1.46, 3.34, 16.33], [4.39, 9.89, 16.33], [0.0, 5.24, 16.86], [2.93, 11.79, 16.86], [4.25, 0.66, 17.52], [1.32, 7.21, 17.52], [2.93, 2.63, 18.17], [0.0, 9.17, 18.17], [4.39, 4.53, 18.7], [1.46, 11.07, 18.7], [2.93, 6.55, 19.48], [0.0, 0.01, 19.48], [1.6, 1.97, 20.13], [4.53, 8.51, 20.13], [0.0, 3.93, 20.79], [2.93, 10.48, 20.79], [1.46, 5.96, 21.57], [4.39, 12.5, 21.57], [0.0, 7.86, 22.1], [2.93, 1.31, 22.1], [4.25, 3.28, 22.75], [1.32, 9.82, 22.75], [2.93, 5.24, 23.41], [0.0, 11.79, 23.41], [4.39, 7.14, 23.94], [1.46, 0.6, 23.94], [2.93, 9.17, 24.71], [0.0, 2.62, 24.71], [1.6, 4.58, 25.37], [4.53, 11.13, 25.37], [0.0, 6.55, 26.02], [2.93, 0.0, 26.02], [1.46, 8.57, 26.8], [4.39, 2.03, 26.8], [0.0, 10.47, 27.33], [2.93, 3.93, 27.33], [4.28, 5.86, 28.01], [1.32, 12.45, 27.97], [2.91, 7.79, 28.63], [5.76, 1.24, 28.72], [4.32, 9.73, 29.05], [1.39, 3.19, 29.15], [2.93, 11.8, 29.92], [0.03, 5.26, 30.01], [1.68, 7.17, 30.66], [4.61, 0.54, 30.86], [0.04, 9.2, 31.04], [3.22, 2.68, 30.88], [1.2, 11.38, 31.81], [4.57, 4.48, 32.17], [3.21, 6.51, 32.49], [4.55, 8.51, 33.1], [2.64, 9.95, 33.0], [4.46, 12.15, 53.6], [5.46, 2.34, 53.61], [1.26, 2.33, 52.35], [2.81, 12.15, 52.35], [5.64, 12.15, 52.53], [4.28, 2.33, 52.53], [0.91, 0.25, 52.54], [3.15, 1.15, 52.54], [0.92, 10.97, 52.54], [3.15, 10.06, 52.54], [5.22, 2.33, 51.17], [4.7, 12.15, 51.17], [1.7, 2.34, 50.3], [2.37, 12.15, 50.3], [4.25, 12.15, 49.08], [5.67, 2.34, 49.08], [2.75, 2.34, 49.07], [1.32, 12.15, 49.07], [3.8, 10.1, 49.07], [0.26, 10.94, 49.07], [3.8, 1.12, 49.07], [0.26, 0.28, 49.07], [2.36, 12.15, 47.85], [1.71, 2.34, 47.85], [4.64, 12.15, 46.97], [5.28, 2.34, 46.97], [1.31, 2.34, 45.73], [2.76, 12.15, 45.74], [5.68, 12.15, 45.74], [4.24, 2.34, 45.74], [0.89, 0.27, 45.74], [3.18, 1.13, 45.73], [0.89, 10.94, 45.73], [3.18, 10.09, 45.74], [5.28, 2.34, 44.5], [4.64, 12.15, 44.5], [1.71, 2.34, 43.62], [2.36, 12.15, 43.62], [4.23, 12.15, 42.39], [5.69, 2.34, 42.39], [2.75, 2.34, 42.39], [1.32, 12.15, 42.39], [3.82, 10.09, 42.39], [0.25, 10.95, 42.39], [3.81, 1.13, 42.39], [0.25, 0.27, 42.39], [2.36, 12.15, 41.16], [1.71, 2.34, 41.16], [4.64, 12.15, 40.28], [5.28, 2.34, 40.28], [1.34, 2.34, 39.04], [2.75, 12.16, 39.05], [5.68, 12.17, 39.07], [4.26, 2.34, 39.04], [0.89, 0.29, 39.07], [3.2, 1.13, 39.04], [0.88, 10.95, 39.06], [3.19, 10.1, 39.05], [5.32, 2.34, 37.81], [4.64, 12.2, 37.83], [1.79, 2.34, 36.93], [2.31, 12.21, 36.95], [4.25, 12.17, 35.79], [5.77, 2.36, 35.73], [2.75, 2.36, 35.59], [1.4, 12.16, 35.59], [3.86, 10.1, 35.87], [0.26, 10.99, 35.57], [3.88, 1.17, 35.57], [0.28, 0.26, 35.54], [2.61, 12.08, 34.53], [1.72, 8.96, 34.57], [4.46, 5.61, 53.6], [5.46, 8.88, 53.61], [1.26, 8.88, 52.35], [2.81, 5.61, 52.35], [5.64, 5.61, 52.53], [4.28, 8.88, 52.53], [0.91, 6.79, 52.54], [3.15, 7.7, 52.54], [0.92, 4.42, 52.54], [3.15, 3.52, 52.54], [5.22, 8.88, 51.17], [4.7, 5.61, 51.17], [1.7, 8.88, 50.3], [2.37, 5.61, 50.3], [4.25, 5.61, 49.08], [5.67, 8.88, 49.08], [2.75, 8.88, 49.07], [1.32, 5.61, 49.07], [3.8, 3.55, 49.07], [0.26, 4.39, 49.07], [3.8, 7.67, 49.07], [0.26, 6.82, 49.07], [2.36, 5.61, 47.85], [1.71, 8.88, 47.85], [4.64, 5.61, 46.97], [5.28, 8.88, 46.97], [1.31, 8.88, 45.73], [2.76, 5.61, 45.74], [5.68, 5.61, 45.74], [4.24, 8.88, 45.74], [0.89, 6.82, 45.74], [3.18, 7.67, 45.73], [0.89, 4.4, 45.73], [3.18, 3.55, 45.74], [5.28, 8.88, 44.5], [4.64, 5.61, 44.5], [1.71, 8.88, 43.62], [2.36, 5.61, 43.62], [4.23, 5.61, 42.39], [5.69, 8.88, 42.39], [2.75, 8.88, 42.39], [1.32, 5.61, 42.39], [3.82, 3.55, 42.39], [0.25, 4.4, 42.39], [3.81, 7.67, 42.39], [0.25, 6.82, 42.39], [2.36, 5.61, 41.16], [1.71, 8.88, 41.16], [4.64, 5.61, 40.28], [5.28, 8.88, 40.28], [1.3, 8.88, 39.06], [2.75, 5.61, 39.04], [5.68, 5.6, 39.06], [4.24, 8.88, 39.05], [0.89, 6.81, 39.05], [3.18, 7.67, 39.06], [0.89, 4.39, 39.06], [3.2, 3.55, 39.04], [5.3, 8.88, 37.84], [4.64, 5.58, 37.82], [1.7, 8.89, 37.01], [2.33, 5.57, 36.92], [4.25, 5.63, 35.77], [5.71, 8.9, 35.72], [2.77, 8.9, 35.8], [1.38, 5.64, 35.59], [3.86, 3.56, 35.59], [0.27, 4.45, 35.57], [3.83, 7.68, 35.9], [0.26, 6.82, 35.61], [2.54, 5.74, 34.46], [1.58, 2.37, 34.49]], "largest_force_eV_per_A": 0.041}, "notes_on_the_results": {"warnings": ["ZnSnAs₂'s bare levels, and so the dipole, are those of its partly filled plane, and may be far from a real surface's. So may the line-up, where the crystals hardly bond.", "Alone, the slab of ZnSnAs₂ has rearranged, moving an atom of Zn by 1.2 Å, much as in the joined cell. Its bare levels are that slab's, and the work is measured against it."]}, "run_times": ["structure search with the learned potential PET-MAD and D3 (224 atoms): 632 s on 16 vCPUs (AMD EPYC).", "r²SCAN+rVV10 potentials and edges of a bulk crystal in our DFT code, 2 runs (8 to 12 atoms): 5 to 6 s each on 16 vCPUs (AMD EPYC).", "HSE06 band edges of a bulk crystal in our DFT code, 2 runs (8 to 12 atoms): 9 s each on 16 vCPUs (AMD EPYC).", "r²SCAN+rVV10 relaxation of a slab in our DFT code, 3 runs (80 to 224 atoms): 238 to 3,184 s each on 16 vCPUs (Intel Xeon).", "r²SCAN+rVV10 single point of a slab in our DFT code, 3 runs (80 to 224 atoms): 119 to 626 s each on 16 vCPUs (Intel Xeon)."]}